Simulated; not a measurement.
{"formula": "Y2Pd8As", "space_group": "P4/mmm", "property": "orbital make-up of the electronic states", "method": {"name": "r²SCAN, with Löwdin's projections of the states", "program": "our DFT code", "known_error": "In our tests on 61 crystals, our DFT code and VASP agreed within 0.05 eV on a centre and 1 point on a share nine times in ten, but another choice of orbitals often changes a share by 10 to 60% of itself, and typically moves a centre by 0.1 eV, or by 0.3 for an early metal's d and 0.7 for a metal's p."}, "notes": ["Our DFT code projects the states on free atoms' orbitals, made orthogonal by Löwdin's method, and our own script averages over energy, so counts and shares are approximate.", "A shell's centre is the mean energy of the middle 80% of its filled states, over all its element's atoms, and its marks are the means around their 10% and 90% points. Its count includes its share of the bonds, so a formally empty shell has one too.", "Energies are from the Fermi level, and states are counted down to −12 eV, or −17 for Y 4d, As 4s and As 4p. A shell may have gaps between its marks, so its centre is a mean and needn't be a level. Weight in a distant band can pull a mark far out, and the centre too.", "Densities of states are of both spins, and are converged to about 5%, except beside narrow peaks and in dips. Those at the Fermi level are averaged over about 0.1 eV, so beside a steep edge they take in its tail.", "The rest of the states lies in shells that aren't named, such as most elements' outer s, or in no orbital, as between the atoms. Most metals' empty p shells aren't projected on, so their neighbours' counts and shares take in part of that weight.", "The d shell of Y is wide enough to take in part of the neighbours' states, so its weight in the filled states and at the Fermi level can be too high."], "values": {"filled_shells": {"Y 4d": {"electrons_per_atom": 2.0, "centre_eV": -2.97, "lower_mark_eV": -4.6, "upper_mark_eV": -0.8}, "Pd 4d": {"electrons_per_atom": 9.3, "centre_eV": -3.03, "lower_mark_eV": -4.6, "upper_mark_eV": -1.5}, "As 4s": {"electrons_per_atom": 1.6, "centre_eV": -12.35, "lower_mark_eV": -13.0, "upper_mark_eV": -5.2}, "As 4p": {"electrons_per_atom": 3.4, "centre_eV": -4.99, "lower_mark_eV": -6.4, "upper_mark_eV": -1.2}}, "states_at_the_fermi_level_per_eV_per_atom": 0.21, "mean_states_per_eV_per_atom_in_ranges_from_the_fermi_level": {"−1.5 to 0 eV": 0.6, "−0.3 to 0 eV": 0.24, "0 to 0.3 eV": 0.23, "0 to 1.5 eV": 0.25}, "shares_at_the_fermi_level_percent": {"Pd 4d": 40, "As 4p": 20, "Y 4d": 12, "As 4s": 1, "the rest": 28}, "states_at_the_fermi_level_per_eV_per_atom_of_its_element": {"Y 4d": 0.14, "Pd 4d": 0.11, "As 4s": 0.015, "As 4p": 0.44}}, "structure": {"cell": {"a": 4.092, "c": 11.147}, "sites": [["Y", "2g", 0, 0, 0.3193], ["Pd", "2e", 0, 0.5, 0.5], ["Pd", "2h", 0.5, 0.5, 0.3175], ["Pd", "4i", 0, 0.5, 0.1311], ["As", "1c", 0.5, 0.5, 0]], "relaxed_in": "r²SCAN", "starting_structure": "a guess, made by putting other elements into another crystal's structure, and relaxing or resizing it with learned potentials"}, "ground_state": {"method": "r²SCAN", "program": "our DFT code", "energy_above_hull_meV_per_atom": 0, "magnetic_order": "none"}, "notes_on_the_results": {"notes": ["Within 1.5 eV of the Fermi level the density of states, per eV and atom and averaged over about 0.1 eV, is highest (1.17) at the lower end of that range. Within 1.5 eV of the Fermi level it is lowest (0.14) at +1.00 eV."]}, "run_times": {"this_property": ["Our DFT code, r²SCAN single point with density of states (11 atoms, 324 k-points, 1,536-point k-mesh for the density of states): 26 s on 16 vCPUs (AMD EPYC)."]}}